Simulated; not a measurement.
{"material": "amorphous Ge₃₆Si₈Se₅₆", "family": "chalcogenide glasses", "design": {"Ge": 36, "As": 0, "Sb": 0, "Si": 8, "Ga": 0, "chalcogens": {"Se": 100}}, "nominal_atomic_percent": {"Ge": 36, "Si": 8, "Se": 56.0}, "method": "One small cell of this glass, which a learned potential quenched from the melt. r²SCAN-D3 in the DFT code relaxed the atoms without spin, in a cell whose volume the potential had set, and HSE06 was run on the result. A gap lies between a cell's highest filled and lowest empty levels at Γ. The gap without tail states leaves about four orbitals per hundred atoms out of each band. The formation energy is from the elements' crystals, with no correction. The quench is many orders of magnitude faster than any real melt's, and the glass has no hydrogen or pores, so a deposited film may be denser or lighter. This composition may crystallise or unmix when it is really melted. In tests r²SCAN-D3 lowered the potential's resting cells by 20 to 75 meV/atom, so the potential's structures are approximate.", "check_against_measurements": "None of these values has been checked against measurements.", "atoms_in_the_cell": {"Ge": 29, "Se": 45, "Si": 6}, "shows_crystalline_order": false, "formation_energy_ev_per_atom": -0.181, "r2scan_gap_ev": 0.252, "r2scan_gap_without_tail_states_ev": 1.132, "hse06_gap_ev": 0.464, "hse06_gap_without_tail_states_ev": 1.504, "relaxation": {"converged": true, "steps": 17, "energy_change_ev": -2.2, "largest_force_left_ev_per_angstrom": 0.043}, "structure_from_the_learned_potential": {"cubic_cell_side_angstrom": 13.104, "positions_angstrom": {"Ge": [[7.1, 4.219, 0.161], [12.5, 2.996, 8.637], [11.313, 7.28, 11.688], [0.089, 0.109, 11.677], [5.415, 5.855, 12.248], [2.951, 9.996, 9.159], [12.327, 5.558, 3.045], [1.705, 6.189, 12.2], [2.506, 0.297, 8.519], [4.958, 12.65, 8.702], [5.049, 12.026, 2.806], [7.507, 1.023, 1.695], [3.184, 8.835, 12.911], [11.1, 2.46, 2.925], [9.784, 9.159, 9.074], [11.002, 0.528, 10.454], [2.424, 11.175, 0.488], [12.042, 0.162, 2.26], [11.033, 10.328, 5.922], [1.348, 12.219, 2.617], [8.802, 3.835, 8.388], [6.239, 2.725, 6.262], [8.721, 4.848, 2.636], [3.396, 1.988, 0.97], [4.008, 9.59, 6.93], [3.871, 12.954, 12.462], [10.796, 9.341, 0.499], [8.472, 1.685, 12.216], [7.039, 0.74, 9.451]], "Se": [[1.125, 11.411, 8.596], [9.76, 11.149, 7.878], [8.23, 1.442, 7.482], [10.139, 6.274, 4.396], [10.943, 4.175, 7.188], [8.773, 8.106, 1.303], [12.743, 3.464, 4.292], [5.721, 2.856, 1.751], [5.855, 6.337, 9.933], [1.209, 11.196, 4.801], [2.43, 8.052, 10.695], [1.759, 7.372, 1.106], [10.834, 4.343, 1.323], [3.287, 0.618, 3.195], [3.697, 4.37, 4.969], [1.805, 7.593, 4.686], [8.731, 9.647, 4.617], [7.375, 4.825, 6.638], [1.467, 1.888, 6.83], [5.984, 12.19, 0.584], [10.47, 2.719, 11.209], [5.658, 11.302, 6.851], [7.072, 12.827, 4.034], [5.395, 7.984, 0.244], [4.434, 9.727, 3.149], [11.584, 0.757, 8.186], [4.715, 2.903, 8.303], [9.327, 5.771, 11.259], [1.969, 1.304, 10.67], [8.259, 9.258, 10.909], [5.103, 7.48, 6.599], [10.755, 12.646, 4.896], [3.374, 4.526, 11.995], [8.925, 2.709, 3.897], [6.592, 2.613, 10.99], [8.672, 7.413, 7.932], [2.087, 5.534, 7.867], [4.61, 11.117, 10.567], [11.984, 9.018, 2.659], [0.4, 10.948, 12.326], [9.847, 11.928, 1.45], [8.698, 12.633, 10.864], [12.771, 5.282, 11.573], [0.192, 1.471, 0.519], [11.95, 8.472, 9.645]], "Si": [[3.195, 6.353, 6.026], [2.988, 3.603, 7.022], [7.955, 7.144, 10.097], [9.937, 8.235, 3.217], [9.12, 11.73, 3.619], [2.849, 9.646, 4.824]]}}, "structure_relaxed_by_dft": {"cubic_cell_side_angstrom": 13.104, "positions_angstrom": {"Ge": [[7.106, 4.145, 0.676], [12.318, 3.199, 8.412], [11.32, 7.128, 11.677], [13.103, 0.024, 11.442], [5.497, 5.917, 12.716], [2.882, 9.973, 9.217], [12.393, 5.658, 2.847], [1.702, 6.284, 12.2], [2.565, 0.319, 8.617], [5.0, 12.653, 8.804], [4.758, 12.067, 3.444], [7.241, 0.888, 1.739], [3.195, 8.976, 0.092], [11.363, 2.532, 3.012], [9.743, 8.974, 9.003], [11.14, 0.591, 9.99], [2.351, 11.384, 0.341], [12.088, 0.269, 2.12], [11.066, 10.215, 5.885], [1.219, 12.168, 2.564], [8.681, 4.178, 7.962], [6.118, 2.459, 6.264], [8.872, 4.714, 2.675], [3.392, 1.999, 1.001], [3.93, 9.561, 6.998], [4.096, 13.08, 12.479], [10.695, 9.277, 0.074], [8.934, 1.823, 12.243], [7.199, 0.749, 9.498]], "Se": [[1.132, 11.468, 8.526], [9.715, 10.961, 7.804], [8.191, 1.434, 7.514], [10.149, 6.364, 4.194], [10.859, 4.317, 6.895], [8.747, 8.088, 1.103], [0.037, 3.628, 4.058], [5.495, 2.83, 2.119], [5.886, 6.112, 10.355], [1.197, 11.398, 4.903], [2.857, 8.1, 10.843], [1.529, 7.55, 1.054], [10.889, 4.192, 1.262], [2.643, 1.012, 3.078], [3.569, 4.456, 5.077], [1.429, 7.657, 5.167], [8.836, 9.711, 4.417], [7.263, 4.58, 5.929], [1.98, 1.59, 6.673], [5.673, 12.049, 1.078], [10.702, 2.826, 10.541], [5.566, 11.316, 6.87], [7.325, 12.928, 4.069], [5.391, 8.142, 0.539], [4.113, 9.616, 3.301], [11.867, 0.692, 7.828], [4.859, 3.117, 8.442], [9.347, 5.648, 11.423], [1.878, 1.359, 10.652], [8.318, 9.181, 10.922], [4.935, 7.418, 6.758], [10.928, 12.569, 4.962], [3.422, 4.656, 12.394], [9.22, 2.725, 4.014], [6.702, 2.268, 11.264], [8.411, 7.208, 8.038], [1.881, 5.316, 7.987], [4.658, 10.963, 10.505], [11.956, 9.127, 2.339], [0.457, 10.899, 12.077], [9.991, 12.245, 1.44], [8.99, 12.68, 10.764], [12.911, 5.204, 11.486], [12.872, 1.48, 0.184], [11.881, 8.178, 9.53]], "Si": [[2.983, 6.338, 6.242], [3.089, 3.54, 7.141], [7.944, 7.001, 10.27], [9.979, 8.303, 2.936], [9.306, 11.863, 3.606], [2.615, 9.626, 4.993]]}}, "run_times": ["a learned potential's quench at 0.5 K/ps in LAMMPS, 4 melts to a run, 4 runs (400 atoms): 6,637 to 7,332 s each on 4 vCPUs (AMD EPYC).", "a learned potential's quench of 6 small cells in LAMMPS (80 atoms): 285 s on 4 vCPUs (AMD EPYC).", "r²SCAN-D3 relaxation, 6 runs (80 to 81 atoms): 146 to 390 s each on 16 vCPUs (AMD EPYC, Intel Xeon).", "r²SCAN-D3 single point, 6 runs (80 to 81 atoms): 10 to 22 s each on 16 vCPUs (AMD EPYC, Intel Xeon).", "HSE06 single point, 6 runs (80 to 81 atoms): 30 to 42 s each on 16 vCPUs (AMD EPYC, Intel Xeon)."]}